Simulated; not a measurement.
{"formula": "Nb3WS6", "space_group": "P6_322", "property": "Bader charges", "method": {"name": "r²SCAN, with Bader's analysis of the density", "program": "our DFT code", "known_error": "In our tests on over 100 crystals, our DFT code's and VASP's mean charges of an element differed by 0.01 e in the median, and by about 0.3 e at most, in perchlorates, where our DFT code's match a calculation with all the electrons."}, "notes": ["A Bader charge is not an oxidation state: in a salt it's usually smaller, and in an alloy it also counts how the atoms share the space.", "Our own script averages the atoms' charges, and gives any maximum of the density on a bond between two like atoms of a non-metal or metalloid to those atoms.", "Electrons between the atoms, as in an electride, count as an atom's unless the density has a maximum there.", "The values leave out spin–orbit coupling.", "The remaining notes are on the crystal's structure and ground state.", "The magnetic orders were compared without spin–orbit coupling, which is strong on W, and can change which is lowest.", "r²SCAN can give a metal moments that are too large, or that the real one lacks, and can choose the wrong order."], "caution": "The crystal's structure or ground state is in some doubt; see the notes after the results.", "values": {"mean_charges_e": {"Nb": 1.5, "W": 1.43, "S": -0.99}, "mean_basin_volumes_Å3": {"Nb": 13.3, "W": 14.1, "S": 20.6}}, "structure": {"cell": {"a": 5.79, "c": 12.242}, "sites": [["Nb", "2a", 0, 0, 0], ["Nb", "4f", "1/3", "2/3", 0.5038], ["W", "2c", "1/3", "2/3", 0.25], ["S", "12i", 0.0048, 0.336, 0.1288]], "relaxed_in": "r²SCAN", "starting_structure": "a guess, made by putting other elements into another crystal's structure, and relaxing or resizing it with learned potentials"}, "ground_state": {"method": "r²SCAN", "program": "our DFT code", "energy_above_hull_meV_per_atom": 90, "magnetic_order": "antiferromagnetic"}, "notes_on_the_results": {"notes": ["The remaining notes are on the crystal's structure and ground state.", "The ground state's bands, in r²SCAN, touch or overlap only slightly, and that functional can close a real gap."]}, "run_times": {"this_property": ["Our DFT code, r²SCAN single point with Bader charges (40 atoms, 200 k-points, spin-polarised): 12 min on 16 vCPUs (Intel Xeon)."]}}